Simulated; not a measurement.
{"material": "Fm-3m Ag(110) on P6₃/mmc MnTe(0001)", "family": "metals on semiconductors and insulators", "design": {"substrate": "MnTe", "film": "Ag", "fit": 1}, "method": "One abrupt interface between two stoichiometric slabs in vacuum, at 0 K, with the film strained to the substrate. Indices are on the axes of each space group's standard setting. Each crystal was relaxed beforehand in r²SCAN+rVV10 in VASP. The learned potential PET-MAD ranked its faces and endings, and with D3 chose the arrangement, and but for magnetic metals and some other magnets set the film's thinning and inner displacements and each slab's far face, which DFT holds as they are. r²SCAN+rVV10 in our DFT code (PAW, 480 eV, dipole correction) relaxed up to 6 Å on each side of the interface, and the same atoms of each slab alone, for up to three pairs of endings. The values are those of the pair with the highest work of separation less the cost of its two cuts, which is the potential's less what the bare slabs gain in DFT. Band edges are those of the unstrained bulk crystals in HSE06, plus any spin–orbit shift from r²SCAN in VASP, lined up by the atoms' potentials in each slab's middle, and followed to the interface along any field there.", "check_against_measurements": {"summary": "The barriers were compared with published measurements on 249 pairs, whatever face was measured and with a pair's two barriers related by its measured gap, and were 0.45 eV off for electrons and 0.53 for holes (root mean square), with the largest misses on wide gaps. Their differences between two substrates under one metal beat predicting none, though for electrons only narrowly without the gaps of over 5 eV, but those between two metals on one substrate didn't: they were 0.44 eV off against 0.38, though 70% of those measured at 0.2 eV or more had the right sign. The works were compared with those of 62 pairs, mostly from liquid drops on ceramics or glass and then raised by 28% (the median by which the solid metals' calculated surface energies exceed their liquids' measured surface tensions), and were 0.76 J/m² too high on average, most of all on nitrides, SiC and diamond, and their differences were worse than predicting none (1.04 against 0.54 J/m²). The dipole is unchecked. Where two metals' barriers were calculated to differ by 0.65 eV or more, the measured difference was typically a third of that, so a ranking of metals is the calculation's, and may not hold in real contacts. The 25 electron barriers that were calculated at 0.6 eV or less, with 1.5 eV or more for holes, were 0.5 eV too low on average. About a fifth of the library was added after this comparison: most of its magnets, ordered alloys and semimetals, every crystal of over 24 atoms, and those with Pr, Nd or a noble gas. Eleven electron barriers with those metals, seven of them Cr's, were then 0.77 eV off, or 0.43 without Cr on BN, which was 2.2 eV too low. Three more were stopped unfinished.", "properties": {"electron barrier": {"bar": "missed, with an error in a change of substrate of 0.63 eV, against a bar of 0.40 and 1.31 for predicting no change", "least_change_taken_as_resolved": "0.65 eV"}, "hole barrier": {"bar": "missed, with an error in a change of substrate of 0.80 eV, against a bar of 0.40 and 1.71 for predicting no change", "least_change_taken_as_resolved": "0.8 eV"}}, "failed": {"a barrier's change between two metals on one substrate": "an error of 0.44 eV, against a bar of 0.40 and 0.38 for predicting no change", "work of separation": "an error in a change of 1.04 J/m², against a bar of 0.45 and 0.54 for predicting no change"}}, "known_limit": "Against measurements of liquid metals on crystals with a gap, this method's works of separation did worse than predicting no change. They are those of ideal, clean faces, and can be many times the measured ones, above all on diamond, SiC and nitrides.", "warnings": ["HSE06 can miss a magnet's gap by over 1 eV. It makes those of iron(III)'s and chromium(III)'s oxides too wide, and those of manganese(II)'s compounds too narrow.", "Nothing tests how far the two crystals would react in time, or whether this interface could be grown. Other faces, endings or oxygen contents can give very different values."], "caution": "Some of these results are doubtful; see the notes after them.", "substrate": {"formula": "MnTe", "space_group": "P6_3/mmc", "lattice_lengths_A": [4.113, 4.113, 6.571], "face": "(0001)", "cells_in_the_ending": 2, "outer_planes_before_relaxing": "Te, Mn₂ at 1.6 Å", "on_the_relaxed_bare_face": "each element's outermost atom lies at a depth of 0.0 Å for Te and 1.5 Å for Mn", "space_group_note": "The group is that without the spins. The cell was relaxed in a magnetic order of lower symmetry.", "hse06_gap_eV": 1.07, "r2scan_rvv10_gap_without_spin_orbit_coupling_eV": 0.75, "spin_orbit_coupling_included": true, "bare_ionisation_energy_eV": 5.46, "bare_electron_affinity_eV": 4.4}, "film": {"formula": "Ag", "space_group": "Fm-3m", "lattice_lengths_A": [4.083, 4.083, 4.083], "face": "(110)", "cells_in_the_ending": 1, "outer_planes_before_relaxing": "Ag, Ag at 1.4 Å, Ag at 2.9 Å", "note": "The lattice lengths are the unstrained crystal's, and the bare levels the strained film's.", "bare_work_function_eV": 4.26}, "fit": "5 cells of Ag(110) on 4 of MnTe(0001), with [001] along [2-1-10], in 58.6 Å² and 96 atoms; the film is strained by +0.7% and −1.3% in the plane and +0.2% along its normal", "values": {"electron_barrier_eV": 0.95, "hole_barrier_eV": 0.12, "work_of_separation_J_per_m2": 1.0, "shortest_distance_across_A": 2.85, "interface_dipole_eV": -1.09}, "standard_errors": {}, "definitions": {"electron_barrier_eV": "The substrate's conduction edge less the Fermi level.", "hole_barrier_eV": "The Fermi level less the substrate's valence edge.", "work_of_separation_J_per_m2": "The energy to part the interface into two relaxed slabs, with the film still strained.", "shortest_distance_across_A": "The shortest distance between an atom of the substrate and one of the film.", "interface_dipole_eV": "How far joining raises the film's levels against the substrate's, from where a common vacuum level puts them."}, "search": ["the learned potential PET-MAD, with D3's dispersion, relaxed 32 placings, and has a work of separation of 0.90 J/m² for this one", "MnTe(0001) is made neutral by a partly filled outer plane, and ends, before relaxing and in 2 cells of its face, in Te, Mn₂ at 1.6 Å", "the potential has no spin, and was given Mg in place of Mn"], "other_endings": [], "bonding": "shortest distance across 2.85 Å (Ag–Mn, the film's atom first); contacts within 1.17 times their covalent radii and 0.7 Å of both atoms' shortest: Ag–Mn 20.5 per nm² at 2.85–3.21 Å, Ag–Te 17.1 per nm² at 2.88–2.98 Å", "magnetism": ["bulk MnTe is antiferromagnetic, with 4.3 µB on Mn, which came lowest from 6 collinear starts in VASP's r²SCAN before it was relaxed, by 33 meV for each magnetic atom; longer and non-collinear orders weren't tried, and the real crystal's may differ", "in our DFT code's spheres, which differ from VASP's, its magnetic atoms nearest the interface have 4.4 µB on Mn, against 4.3 µB on Mn at the bare face; inside the slab they have 4.4 µB on Mn", "MnTe's cells are counted as magnetic ones, and its slab's moments needn't cancel", "MnTe's spin–orbit shifts are for one arbitrary direction of its spins", "with spins started as in the bulk, the joined cell has 19.2 µB, and its parts 20.0"], "moments_of_the_structures_atoms_bohr_magnetons": [-0.0, 4.37, 4.45, -0.02, 0.03, -4.35, -4.42, 0.01, -0.0, 4.36, 4.36, 0.0, 0.0, -4.35, -4.35, -0.0, -0.0, 4.35, 4.36, 0.01, -0.0, -4.35, -4.37, -0.01, 0.01, 4.33, 4.44, 0.02, -0.0, 4.37, 4.45, -0.02, 0.03, -4.35, -4.42, 0.01, -0.0, 4.36, 4.36, 0.0, 0.0, -4.35, -4.35, -0.0, -0.0, 4.35, 4.35, 0.01, -0.0, -4.37, -4.29, 0.01, 0.01, 4.2, 4.38, 0.01, -0.0, 0.0, -0.0, 0.0, 0.0, 0.0, 0.0, 0.01, -0.0, -0.0, -0.0, 0.0, 0.0, -0.0, -0.0, 0.01, 0.0, 0.0, 0.0, 0.0, 0.0, 0.0, 0.01, 0.0, 0.0, 0.0, 0.0, 0.0, 0.0, 0.0, 0.0, 0.02, 0.01, 0.0, 0.0, 0.0, 0.0, 0.0, 0.0, 0.02], "structure": {"cell_A": [[-2.056, 3.562, 0.0], [-12.338, -7.123, 0.0], [0.0, 0.0, 48.0]], "symbols": "Te Mn Mn Te Te Mn Mn Te Te Mn Mn Te Te Mn Mn Te Te Mn Mn Te Te Mn Mn Te Te Mn Mn Te Te Mn Mn Te Te Mn Mn Te Te Mn Mn Te Te Mn Mn Te Te Mn Mn Te Te Mn Mn Te Te Mn Mn Te Ag Ag Ag Ag Ag Ag Ag Ag Ag Ag Ag Ag Ag Ag Ag Ag Ag Ag Ag Ag Ag Ag Ag Ag Ag Ag Ag Ag Ag Ag Ag Ag Ag Ag Ag Ag Ag Ag Ag Ag", "substrate_atoms": 56, "positions_from_the_learned_potential_A": [[-4.4, -2.54, 6.69], [-12.12, -7.0, 8.69], [-4.53, -0.23, 8.24], [-2.03, -1.17, 9.9], [-6.17, -1.19, 10.42], [-0.09, -0.05, 11.97], [-4.02, 0.06, 11.84], [-2.06, 1.19, 13.64], [-4.11, -2.37, 13.64], [0.0, 0.0, 15.28], [-4.11, 0.0, 15.28], [-4.11, 2.37, 16.93], [-6.17, -1.19, 16.93], [0.0, 0.0, 18.57], [-4.11, 0.0, 18.57], [-2.06, 1.19, 20.21], [-4.11, -2.37, 20.21], [0.0, 0.0, 21.85], [-4.11, 0.0, 21.85], [-4.11, 2.37, 23.5], [-6.17, -1.19, 23.5], [-12.27, -7.08, 25.24], [-4.09, 0.02, 25.27], [-2.02, 1.2, 27.14], [-3.97, -2.29, 26.98], [-14.2, -3.46, 28.59], [-3.81, 0.18, 29.05], [-6.19, -1.22, 30.0], [-10.57, -6.1, 6.69], [-5.95, -3.43, 8.69], [-10.69, -3.79, 8.24], [-8.2, -4.73, 9.9], [-12.34, -4.75, 10.42], [-6.26, -3.61, 11.97], [-10.19, -3.5, 11.84], [-8.23, -2.37, 13.64], [-10.28, -5.94, 13.64], [-6.17, -3.56, 15.28], [-10.28, -3.56, 15.28], [-10.28, -1.19, 16.93], [-12.34, -4.75, 16.93], [-6.17, -3.56, 18.57], [-10.28, -3.56, 18.57], [-8.23, -2.37, 20.21], [-10.28, -5.94, 20.21], [-6.17, -3.56, 21.85], [-10.28, -3.56, 21.85], [-10.28, -1.19, 23.5], [-12.34, -4.75, 23.5], [-6.13, -3.54, 25.16], [-10.38, -3.62, 25.26], [-8.32, -2.44, 26.94], [-12.31, -2.36, 26.83], [-8.14, 0.03, 28.29], [-9.05, -2.86, 29.69], [-11.54, -4.29, 29.86], [-1.43, 1.53, 41.31], [-13.56, -3.1, 39.98], [-1.43, 1.53, 38.48], [-13.56, -3.1, 37.06], [-1.44, 1.53, 35.6], [-13.58, -3.11, 34.2], [-1.44, 1.53, 32.66], [-13.62, -3.12, 31.37], [-3.9, 0.11, 41.31], [-3.69, 2.6, 39.98], [-3.9, 0.11, 38.48], [-3.69, 2.6, 37.06], [-3.88, 0.11, 35.6], [-3.68, 2.61, 34.1], [-3.82, 0.15, 32.67], [-3.65, 2.64, 31.03], [-6.37, -1.32, 41.31], [-6.16, 1.17, 39.98], [-6.36, -1.32, 38.48], [-6.16, 1.17, 37.06], [-6.36, -1.32, 35.62], [-6.13, 1.19, 34.19], [-6.35, -1.31, 32.82], [-5.98, 1.28, 31.34], [-8.83, -2.74, 41.31], [-8.63, -0.25, 39.98], [-8.83, -2.74, 38.48], [-8.63, -0.25, 37.06], [-8.83, -2.74, 35.62], [-8.62, -0.25, 34.16], [-8.83, -2.74, 32.76], [-8.76, -0.33, 31.15], [-11.3, -4.17, 41.31], [-11.1, -1.68, 39.98], [-11.3, -4.17, 38.48], [-11.1, -1.68, 37.06], [-11.3, -4.17, 35.63], [-11.09, -1.67, 34.2], [-11.31, -4.17, 32.82], [-11.11, -1.68, 31.3]], "relaxed_positions_A": [[-4.4, -2.54, 6.69], [-12.12, -7.0, 8.69], [-4.53, -0.23, 8.24], [-2.03, -1.17, 9.9], [-6.17, -1.19, 10.42], [-0.09, -0.05, 11.97], [-4.02, 0.06, 11.84], [-2.06, 1.19, 13.64], [-4.11, -2.37, 13.64], [0.0, 0.0, 15.28], [-4.11, 0.0, 15.28], [-4.11, 2.37, 16.93], [-6.17, -1.19, 16.93], [0.0, 0.0, 18.57], [-4.11, 0.0, 18.57], [-2.06, 1.19, 20.21], [-4.11, -2.37, 20.21], [0.0, 0.0, 21.85], [-4.11, 0.0, 21.85], [-4.11, 2.37, 23.5], [-6.17, -1.19, 23.5], [-12.32, -7.11, 25.19], [-4.11, -0.0, 25.25], [-2.06, 1.18, 27.19], [-4.01, -2.32, 26.87], [-14.16, -3.43, 28.47], [-3.8, 0.18, 29.15], [-6.22, -1.23, 29.84], [-10.57, -6.1, 6.69], [-5.95, -3.43, 8.69], [-10.69, -3.79, 8.24], [-8.2, -4.73, 9.9], [-12.34, -4.75, 10.42], [-6.26, -3.61, 11.97], [-10.19, -3.5, 11.84], [-8.23, -2.37, 13.64], [-10.28, -5.94, 13.64], [-6.17, -3.56, 15.28], [-10.28, -3.56, 15.28], [-10.28, -1.19, 16.93], [-12.34, -4.75, 16.93], [-6.17, -3.56, 18.57], [-10.28, -3.56, 18.57], [-8.23, -2.37, 20.21], [-10.28, -5.94, 20.21], [-6.17, -3.56, 21.85], [-10.28, -3.56, 21.85], [-10.28, -1.19, 23.5], [-12.34, -4.75, 23.5], [-6.13, -3.54, 25.13], [-10.37, -3.61, 25.19], [-8.35, -2.45, 26.86], [-12.37, -2.39, 26.67], [-8.17, 0.02, 28.15], [-8.95, -2.8, 29.64], [-11.4, -4.22, 29.76], [-1.42, 1.54, 41.26], [-13.56, -3.09, 39.93], [-1.42, 1.54, 38.43], [-13.56, -3.09, 37.01], [-1.44, 1.53, 35.53], [-13.57, -3.1, 34.14], [-1.43, 1.53, 32.59], [-13.61, -3.12, 31.26], [-3.89, 0.11, 41.26], [-3.69, 2.61, 39.93], [-3.89, 0.12, 38.43], [-3.69, 2.61, 37.01], [-3.88, 0.12, 35.52], [-3.67, 2.62, 34.04], [-3.83, 0.15, 32.61], [-3.62, 2.65, 30.88], [-6.36, -1.31, 41.26], [-6.15, 1.18, 39.93], [-6.36, -1.31, 38.43], [-6.15, 1.18, 37.01], [-6.35, -1.31, 35.56], [-6.13, 1.19, 34.12], [-6.34, -1.3, 32.72], [-5.96, 1.3, 31.23], [-8.83, -2.73, 41.26], [-8.62, -0.24, 39.93], [-8.82, -2.73, 38.43], [-8.62, -0.24, 37.01], [-8.82, -2.73, 35.56], [-8.61, -0.24, 34.1], [-8.82, -2.73, 32.67], [-8.74, -0.31, 31.08], [-11.29, -4.16, 41.26], [-11.09, -1.67, 39.93], [-11.29, -4.16, 38.43], [-11.09, -1.67, 37.01], [-11.3, -4.17, 35.57], [-11.09, -1.67, 34.14], [-11.3, -4.17, 32.74], [-11.09, -1.67, 31.22]], "largest_force_eV_per_A": 0.069}, "notes_on_the_results": {"warnings": ["The slab of MnTe carries a field, by which its levels are put 0.20 eV higher at the interface than in its middle. The values are less sure for that.", "MnTe's bare levels, and so the dipole, are those of its partly filled plane, and may be far from a real surface's. So may the line-up, where the crystals hardly bond.", "The joined cell has rearranged, moving an atom of Mn in MnTe by 2.0 Å, and another search could end elsewhere."]}, "run_times": ["structure search with the learned potential PET-MAD and D3 (96 atoms): 169 s on 16 vCPUs (AMD EPYC).", "r²SCAN+rVV10 potentials and edges of a bulk crystal in our DFT code (4 atoms): 6 s on 16 vCPUs (AMD EPYC).", "HSE06 band edges of a bulk crystal in our DFT code (4 atoms): 14 s on 16 vCPUs (AMD EPYC).", "r²SCAN+rVV10 relaxation of a slab in our DFT code, 3 runs (40 to 96 atoms): 67 to 2,827 s each on 16 vCPUs (Intel Xeon).", "r²SCAN+rVV10 single point of a slab in our DFT code (96 atoms): 284 s on 60 vCPUs (Intel Xeon).", "r²SCAN+rVV10 single point of a slab in our DFT code, 2 runs (40 to 56 atoms): 74 to 197 s each on 16 vCPUs (Intel Xeon)."]}